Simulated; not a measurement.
{"formula": "BaMoON2", "space_group": "C222_1", "property": "elastic stiffness", "method": {"name": "r²SCAN, from the stresses under strains of about 1% with the atoms relaxed, at 0 K", "program": "dft", "known_error": "In our tests of r²SCAN on semiconductors and insulators without moments, the bulk modulus was typically 6% from the measured one (167 crystals), and the shear modulus 4%, mostly too high (57)."}, "notes": ["The constants are the independent ones, in Voigt's notation, with x along a and y in the plane of a and b.", "The first three moduli are a polycrystal's, as Hill's means of Reuss's and Voigt's bounds, and they give the sound speeds and the Debye temperature. The hydrostatic bulk modulus is a single crystal's, in the limit of zero pressure. The minimum conductivity is Cahill's estimate of what vibrations alone would carry in the same solid fully disordered, at high temperature, and isn't the crystal's.", "An elastically stable crystal can still have unstable vibrations.", "The remaining notes are on the crystal's structure and ground state.", "The gap in r²SCAN is typically 20 to 30% too narrow, by our tests."], "structure": {"cell": {"a": 5.992, "b": 10.04, "c": 14.326}, "sites": [["Ba", "4b", 0, 0.0014, 0.25], ["Ba", "8c", 0.0352, 0.3357, 0.396], ["Mo", "4a", 0.9272, 0, 0], ["Mo", "8c", 0.0476, 0.3251, 0.6452], ["O", "4b", 0, 0.5289, 0.25], ["O", "8c", 0.228, 0.2495, 0.7445], ["N", "8c", 0.0059, 0.1667, 0.581], ["N", "8c", 0.2416, 0.4214, 0.9179], ["N", "8c", 0.2457, 0.0904, 0.0817]], "relaxed_in": "r²SCAN", "starting_structure": "a guess, made by putting other elements into another crystal's structure, and relaxing or resizing it with learned potentials"}, "values": {"bulk_modulus_GPa": 116, "shear_modulus_GPa": 64.4, "young_modulus_GPa": 163, "poisson_ratio": 0.27, "elastically_stable": true, "elastic_constants_GPa": {"C11": 170, "C12": 76.6, "C13": 46.9, "C22": 255, "C23": 66.1, "C33": 258, "C44": 54.1, "C55": 57.5, "C66": 54.9}, "density_g_per_cm3": 6.41, "hydrostatic_bulk_modulus_GPa": 113, "bulk_modulus_bounds_GPa": [113, 118], "shear_modulus_bounds_GPa": [62.6, 66.3], "universal_anisotropy_index": 0.34, "bulk_over_shear_modulus": 1.8, "young_moduli_along_x_y_z_GPa": [144, 213, 236], "linear_compressibilities_along_x_y_z_per_TPa": [4.27, 1.96, 2.6], "longitudinal_sound_speed_km_per_s": 5.61, "transverse_sound_speed_km_per_s": 3.17, "mean_sound_speed_km_per_s": 3.53, "debye_temperature_K": 432, "minimum_lattice_thermal_conductivity_W_per_m_K": 1.1}, "ground_state": {"method": "r²SCAN", "program": "dft", "energy_above_hull_meV_per_atom": 0, "magnetic_order": "none"}, "run_times": {"this_property": ["r²SCAN relaxation in a fixed cell for the elastic constants, 7 runs (30 atoms, 42 k-points): from 37 s (4 steps) to 1.9 min (7 steps) on 16 vCPUs (Intel Xeon), summing to 8.6 min."]}}